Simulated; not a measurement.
{"formula": "RaAg6Se4", "space_group": "I4/mmm", "property": "plasma frequency and Fermi velocity", "method": {"name": "r²SCAN", "program": "The DFT code and BoltzTraP2 26.3.1", "known_error": "In our tests on 28 metals, its plasma frequencies missed the measured ones by 13% in the median and were mostly too high, most of all in the magnets Fe and FeSn, at 1.7 and 2.6 times the measured."}, "notes": ["The remaining notes are on the crystal's structure and ground state.", "Nearly all the compounds of Ra from which the hull is built are copies of like elements' compounds, so a missing competing phase is likelier than usual.", "r²SCAN puts Cu's and Ag's filled d levels too high, so such a compound's gap is typically 0.6 to 1.1 eV too narrow, and can close."], "caution": "Some of these results are doubtful; see the notes after them.", "structure": {"cell": {"a": 4.306, "c": 28.146}, "sites": [["Ag", "4d", 0, 0.5, 0.25], ["Ag", "8g", 0, 0.5, 0.1256], ["Ra", "2a", 0, 0, 0], ["Se", "4e", 0, 0, 0.1882], ["Se", "4e", 0, 0, 0.436]], "relaxed_in": "r²SCAN", "starting_structure": "a guess, made by putting other elements into another crystal's structure, with its cell estimated from like compounds, by learned potentials and a fit to DFT's volumes"}, "values": {"plasma_frequency_eV": null, "rms_fermi_velocity_1e5_m_per_s": null, "resistivity_times_mean_free_path_1e-16_ohm_m2": null}, "ground_state": {"method": "r²SCAN", "program": "dft", "energy_above_hull_meV_per_atom": 34, "magnetic_order": "none"}, "notes_on_the_results": {"notes": ["BoltzTraP2 interpolated the bands from 1380 irreducible k-points. The sums over the Fermi surface are at 300 K, without spin–orbit coupling. The plasma frequency is Drude's, unscreened. All electrons are taken to have one mean free path λ, which isn't calculated. Correlations that make electrons heavier are left out. The figures below failed a check, so they are only a guide, and aren't given as values.", "The plasma frequency is 0.33 eV in the ab plane and 0.21 along c, with a root mean square of 0.29. The root-mean-square velocity is 3.12 × 10⁵ m/s. On their own k-mesh, these sums have 0.008 states per eV and atom at the Fermi level.", "The resistivity times λ is 1800 × 10⁻¹⁶ Ω m² in the ab plane and 6000 along c, with a harmonic mean of 2400. A product of over 999 isn't given as a value, since it is only rough, and the k-mesh's noise can make it far too low.", "With under 0.02 states per eV and atom at the Fermi level the sums are unsure, since the k-meshes may miss or misjudge such small pockets of carriers. The valence and conduction bands overlap by next to nothing, if at all, so the number of carriers depends strongly on the temperature."]}, "run_times": {"this_property": ["r²SCAN single point with band energies (11 atoms, 243 k-points, bands at 40 k-points): 65 s on 4 vCPUs (Intel Xeon).", "r²SCAN single point with band energies, 9 runs (11 atoms, 243 k-points): from 28 s (bands at 108 k-points) to 1.7 min (bands at 690 k-points) on 16 vCPUs (Intel Xeon), summing to 9.6 min.", "BoltzTraP2, band interpolation and Boltzmann transport, 5 runs (11 atoms, 3 bands): from 2 s (40 irreducible k-points) to 10 s (1,380 irreducible k-points) on 4 vCPUs (AMD EPYC), summing to 21 s.", "Together these used 2.7 vCPU-hours."]}}